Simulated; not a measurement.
{"material": "C2/m TiO(001) on P-1 In₄Sn₃O₁₂(001)", "family": "metals on semiconductors and insulators", "design": {"substrate": "In4Sn3O12", "film": "TiO", "fit": 1}, "method": "One abrupt interface between two stoichiometric slabs in vacuum, at 0 K, with the film strained to the substrate. Indices are on the axes of each space group's standard setting. Each crystal was relaxed beforehand in r²SCAN+rVV10 in VASP. The learned potential PET-MAD ranked its faces and endings, and with D3 chose the arrangement, and but for magnetic metals and some other magnets set the film's thinning and inner displacements and each slab's far face, which DFT holds as they are. r²SCAN+rVV10 in our DFT code (PAW, 480 eV, dipole correction) relaxed up to 6 Å on each side of the interface, and the same atoms of each slab alone, for up to three pairs of endings. The values are those of the pair with the highest work of separation less the cost of its two cuts, which is the potential's less what the bare slabs gain in DFT. Band edges are those of the unstrained bulk crystals in HSE06, plus any spin–orbit shift from r²SCAN in VASP, lined up by the atoms' potentials in each slab's middle, and followed to the interface along any field there.", "check_against_measurements": {"summary": "The barriers were compared with published measurements on 249 pairs, whatever face was measured and with a pair's two barriers related by its measured gap, and were 0.45 eV off for electrons and 0.53 for holes (root mean square), with the largest misses on wide gaps. Their differences between two substrates under one metal beat predicting none, though for electrons only narrowly without the gaps of over 5 eV, but those between two metals on one substrate didn't: they were 0.44 eV off against 0.38, though 70% of those measured at 0.2 eV or more had the right sign. The works were compared with those of 62 pairs, mostly from liquid drops on ceramics or glass and then raised by 28% (the median by which the solid metals' calculated surface energies exceed their liquids' measured surface tensions), and were 0.76 J/m² too high on average, most of all on nitrides, SiC and diamond, and their differences were worse than predicting none (1.04 against 0.54 J/m²). The dipole is unchecked. Where two metals' barriers were calculated to differ by 0.65 eV or more, the measured difference was typically a third of that, so a ranking of metals is the calculation's, and may not hold in real contacts. The 25 electron barriers that were calculated at 0.6 eV or less, with 1.5 eV or more for holes, were 0.5 eV too low on average. About a fifth of the library was added after this comparison: most of its magnets, ordered alloys and semimetals, every crystal of over 24 atoms, and those with Pr, Nd or a noble gas. Eleven electron barriers with those metals, seven of them Cr's, were then 0.77 eV off, or 0.43 without Cr on BN, which was 2.2 eV too low. Three more were stopped unfinished.", "properties": {"electron barrier": {"bar": "missed, with an error in a change of substrate of 0.63 eV, against a bar of 0.40 and 1.31 for predicting no change", "least_change_taken_as_resolved": "0.65 eV"}, "hole barrier": {"bar": "missed, with an error in a change of substrate of 0.80 eV, against a bar of 0.40 and 1.71 for predicting no change", "least_change_taken_as_resolved": "0.8 eV"}}, "failed": {"a barrier's change between two metals on one substrate": "an error of 0.44 eV, against a bar of 0.40 and 0.38 for predicting no change", "work of separation": "an error in a change of 1.04 J/m², against a bar of 0.45 and 0.54 for predicting no change"}}, "known_limit": "Against measurements of liquid metals on crystals with a gap, this method's works of separation did worse than predicting no change. They are those of ideal, clean faces, and can be many times the measured ones, above all on diamond, SiC and nitrides.", "warnings": ["Only those faces of In₄Sn₃O₁₂ that have small cells were tried, so it may have one of lower energy.", "In₄Sn₃O₁₂ is an ordered cell, which stands for a crystal whose mixed atoms are usually disordered.", "Nothing tests how far the two crystals would react in time, or whether this interface could be grown. Other faces, endings or oxygen contents can give very different values."], "caution": "Some of these results are doubtful; see the notes after them.", "substrate": {"formula": "In4Sn3O12", "space_group": "P-1", "lattice_lengths_A": [6.178, 6.266, 12.492], "face": "(001)", "cells_in_the_ending": 1, "outer_planes_before_relaxing": "SnO₂, InO at 0.6 Å, O at 1.4 Å, InO at 1.9 Å", "on_the_relaxed_bare_face": "each element's outermost atom lies at a depth of 0.0 Å for O, 0.5 Å for Sn and 1.0 Å for In", "hse06_gap_eV": 2.78, "r2scan_rvv10_gap_without_spin_orbit_coupling_eV": 1.78, "spin_orbit_coupling_included": true, "bare_ionisation_energy_eV": 8.17, "bare_electron_affinity_eV": 5.39}, "film": {"formula": "TiO", "space_group": "C2/m", "lattice_lengths_A": [9.291, 4.128, 5.825], "face": "(001)", "cells_in_the_ending": 1, "outer_planes_before_relaxing": "TiO, TiO at 0.9 Å, Ti at 1.8 Å, TiO at 2.7 Å", "on_the_relaxed_bare_face": "each element's outermost atom lies at a depth of 0.0 Å for O and 0.2 Å for Ti", "note": "The lattice lengths are the unstrained crystal's, and the bare levels the strained film's.", "bare_work_function_eV": 2.93}, "fit": "4 cells of TiO(001) on 2 of In₄Sn₃O₁₂(001), with [010] along [110], in 76.4 Å² and 272 atoms; the film is strained by +2.2% and −2.5% in the plane and +0.0% along its normal", "values": {"electron_barrier_eV": -0.91, "hole_barrier_eV": 3.69, "work_of_separation_J_per_m2": 3.41, "shortest_distance_across_A": 1.81, "interface_dipole_eV": -1.55}, "standard_errors": {"electron_barrier_eV": 0.91, "hole_barrier_eV": 0.91, "interface_dipole_eV": 0.91}, "definitions": {"electron_barrier_eV": "The substrate's conduction edge less the Fermi level.", "hole_barrier_eV": "The Fermi level less the substrate's valence edge.", "work_of_separation_J_per_m2": "The energy to part the interface into two relaxed slabs, with the film still strained.", "shortest_distance_across_A": "The shortest distance between an atom of the substrate and one of the film.", "interface_dipole_eV": "How far joining raises the film's levels against the substrate's, from where a common vacuum level puts them.", "standard_errors": "Rough allowances for tied endings, a field in a slab, charge in r²SCAN's bands or a semimetal's gap on the k-mesh. They aren't statistical, and leave out the method's own error."}, "search": ["the learned potential PET-MAD, with D3's dispersion, relaxed 96 placings of 6 pairs of endings, and has a work of separation of 3.55 J/m² for this one", "In₄Sn₃O₁₂ ends, before relaxing and in one cell of its face, in SnO₂, InO at 0.6 Å, O at 1.4 Å, InO at 1.9 Å", "TiO ends, before relaxing and in one cell of its face, in TiO, TiO at 0.9 Å, Ti at 1.8 Å, TiO at 2.7 Å"], "other_endings": ["in the same DFT with In₄Sn₃O₁₂ ending in InO₂, SnO at 0.7 Å, O at 1.5 Å, InO at 1.9 Å, which ranks 0.11 J/m² behind: electron barrier −0.82 eV, hole barrier 3.60 eV, dipole −1.73 eV and work of separation 3.43 J/m², with a bare ionisation energy of 8.27 eV for In₄Sn₃O₁₂ and Ti–O nearest across (its joined cell's furthest atom, of O, moved 2.46 Å; less sure, for charge in r²SCAN's own bands, a negative barrier, a rearranged joined cell and the start of a reaction or of mixing)", "in the same DFT with In₄Sn₃O₁₂ ending in InO, O at 0.5 Å, SnO at 1.3 Å, InO₂ at 1.9 Å (the cut goes through a plane of InO₂, and leaves it partly filled, with InO), which ranks 0.19 J/m² behind: electron barrier −0.73 eV, hole barrier 3.51 eV, dipole −2.07 eV and work of separation 3.33 J/m², with a bare ionisation energy of 8.51 eV for In₄Sn₃O₁₂ and Ti–O nearest across (its joined cell's furthest atom, of O, moved 2.26 Å; less sure, for charge in r²SCAN's own bands, a negative barrier, a rearranged joined cell and the start of a reaction or of mixing)"], "bonding": "shortest distance across 1.81 Å (Ti–O, the film's atom first); contacts within 1.17 times their covalent radii and 0.7 Å of both atoms' shortest: Ti–O 10.5 per nm² at 1.81–1.99 Å, Ti–Sn 2.6 per nm² at 2.92–3.26 Å, Ti–In 1.3 per nm² at 3.18 Å", "structure": {"cell_A": [[5.167, 6.184, 0.0], [-7.189, 6.184, 0.0], [0.0, 0.0, 53.76]], "symbols": "O O Sn O In O In O O Sn O O In O O Sn In O O O O In Sn O O In O O Sn O O In O In O Sn O O O O Sn O In O In O O Sn O O In O O Sn In O O O O In Sn O O In O O Sn O O In O In O Sn O O O O Sn O In O In O O Sn O O In O O Sn In O O O O In Sn O O In O O Sn O O In O In O Sn O O O O Sn O In O In O O Sn O O In O O Sn In O O O O In Sn O O In O O Sn O O In O In O Sn O O O O Ti Ti O Ti O Ti Ti O O O Ti Ti O Ti O Ti Ti O O O Ti Ti O Ti O Ti Ti O O O Ti Ti O Ti O Ti Ti O O O Ti Ti O Ti O Ti Ti O O O Ti Ti O Ti O Ti Ti O O O Ti Ti O Ti O Ti Ti O O O Ti Ti O Ti O Ti Ti O O O Ti Ti O Ti O Ti Ti O O O Ti Ti O Ti O Ti Ti O O O Ti Ti O Ti O Ti Ti O O O Ti Ti O Ti O Ti Ti O", "substrate_atoms": 152, "positions_from_the_learned_potential_A": [[-4.3, 7.82, 6.67], [-6.97, 6.44, 6.54], [-2.45, 7.24, 7.07], [-2.19, 9.36, 7.27], [2.94, 3.55, 7.58], [2.59, 5.56, 7.88], [-5.6, 6.72, 8.11], [1.41, 2.68, 8.67], [-1.89, 7.4, 9.04], [-0.46, 3.22, 9.2], [-0.2, 5.2, 9.44], [-3.47, 9.8, 9.76], [3.41, 5.78, 10.02], [-4.55, 7.0, 10.21], [0.32, 3.02, 11.09], [-4.8, 8.83, 11.08], [0.4, 5.58, 11.52], [2.31, 4.69, 11.73], [-1.66, 6.21, 11.74], [-5.54, 7.51, 12.63], [-3.33, 9.03, 12.63], [-1.44, 8.13, 12.81], [3.76, 4.86, 13.29], [-0.33, 4.61, 13.35], [-2.72, 6.71, 14.1], [-4.57, 7.95, 14.42], [2.43, 3.97, 14.61], [0.27, 2.34, 14.85], [0.49, 4.35, 15.23], [-5.32, 6.32, 15.67], [-2.43, 11.01, 15.74], [-1.69, 6.97, 16.01], [-3.55, 8.16, 16.32], [-3.77, 10.1, 17.09], [1.24, 4.09, 17.15], [-4.7, 6.85, 17.6], [0.48, 1.33, 17.7], [3.3, 6.0, 17.75], [-2.24, 10.14, 18.7], [-4.58, 8.62, 18.74], [0.6, 3.1, 18.85], [0.83, 5.86, 19.29], [4.83, 6.03, 19.35], [-1.57, 7.97, 20.13], [-3.43, 9.17, 20.44], [3.49, 5.13, 20.7], [1.21, 3.63, 20.77], [1.58, 5.61, 21.21], [-4.37, 7.62, 21.59], [-0.35, 5.98, 21.84], [0.46, 2.0, 22.03], [-2.39, 9.42, 22.34], [2.4, 5.34, 23.1], [-2.7, 11.27, 23.15], [-3.68, 8.0, 23.63], [-1.79, 7.1, 23.81], [1.43, 2.44, 23.81], [-3.45, 9.94, 24.79], [-0.25, 5.27, 24.84], [1.7, 4.4, 24.92], [0.63, 1.1, 25.29], [-4.47, 7.04, 25.42], [0.48, 2.9, 26.27], [-2.28, 10.41, 26.47], [-1.54, 6.6, 26.88], [2.2, 4.84, 27.14], [-3.55, 6.84, 27.16], [-3.36, 8.83, 27.63], [-5.25, 7.06, 28.17], [1.59, 3.06, 28.06], [-0.66, 4.49, 28.45], [-5.92, 5.92, 29.8], [-1.73, 7.8, 29.92], [-2.76, 9.52, 29.61], [-4.62, 7.64, 30.99], [0.59, 2.75, 29.84], [1.88, 7.82, 6.67], [-0.79, 6.44, 6.54], [3.73, 7.24, 7.07], [-1.18, 3.17, 7.27], [-3.24, 3.55, 7.58], [-3.58, 5.56, 7.88], [0.57, 6.72, 8.11], [0.4, 8.86, 8.67], [-0.88, 1.22, 9.04], [-1.47, 9.4, 9.2], [-1.21, 11.39, 9.44], [-2.46, 3.62, 9.76], [-2.76, 5.78, 10.02], [1.63, 7.0, 10.21], [-0.69, 9.2, 11.09], [1.38, 8.83, 11.08], [-5.78, 5.58, 11.52], [-3.87, 4.69, 11.73], [4.52, 6.21, 11.74], [0.64, 7.51, 12.63], [-2.32, 2.85, 12.63], [-0.43, 1.95, 12.81], [-2.41, 4.86, 13.29], [-1.34, 10.79, 13.35], [3.46, 6.71, 14.1], [1.61, 7.95, 14.42], [-3.75, 3.97, 14.61], [-0.74, 8.52, 14.85], [-0.52, 10.53, 15.23], [0.86, 6.32, 15.67], [-1.42, 4.83, 15.74], [-0.68, 0.78, 16.01], [2.63, 8.16, 16.32], [-2.76, 3.92, 17.09], [0.23, 10.27, 17.15], [1.47, 6.85, 17.6], [-0.53, 7.51, 17.7], [-2.87, 6.0, 17.75], [-1.23, 3.95, 18.7], [1.6, 8.62, 18.74], [-0.41, 9.29, 18.85], [-5.35, 5.86, 19.29], [-1.34, 6.03, 19.35], [-0.55, 1.79, 20.13], [-2.42, 2.99, 20.44], [-2.69, 5.13, 20.7], [0.2, 9.81, 20.77], [-4.6, 5.61, 21.21], [1.81, 7.62, 21.59], [-6.53, 5.98, 21.84], [-0.55, 8.18, 22.03], [-1.38, 3.24, 22.34], [-3.78, 5.34, 23.1], [-1.69, 5.09, 23.15], [2.5, 8.0, 23.63], [-0.78, 0.92, 23.81], [0.42, 8.62, 23.81], [-2.41, 3.72, 24.72], [-1.23, 11.43, 24.73], [-4.48, 4.37, 24.83], [-0.29, 7.33, 25.3], [1.76, 7.06, 25.56], [-0.45, 9.16, 26.21], [-1.38, 4.17, 26.47], [4.55, 6.36, 26.68], [-3.59, 4.83, 26.86], [2.7, 6.77, 27.45], [-2.09, 2.56, 27.77], [0.96, 7.5, 28.28], [0.66, 9.54, 28.06], [-1.28, 10.41, 28.41], [-0.58, 6.42, 28.93], [3.47, 6.55, 29.54], [-1.45, 2.98, 29.7], [-3.99, 4.57, 29.76], [0.24, 6.2, 30.93], [-6.2, 6.54, 47.22], [-3.49, 6.87, 46.39], [-4.94, 5.45, 46.47], [-2.03, 5.63, 45.68], [-3.47, 4.2, 45.5], [-4.31, 7.58, 44.61], [-2.88, 6.35, 43.72], [-4.3, 4.9, 43.65], [-6.32, 6.65, 42.8], [-5.12, 8.28, 42.77], [-4.94, 5.45, 41.86], [-2.15, 5.72, 40.93], [-3.55, 4.28, 40.87], [-5.57, 5.96, 40.06], [-4.43, 7.66, 39.93], [-2.97, 6.41, 39.08], [-6.4, 6.71, 38.22], [-2.95, 3.78, 38.1], [-4.97, 5.46, 37.29], [-3.78, 7.11, 37.24], [-3.59, 4.27, 36.32], [-5.71, 6.12, 35.42], [-4.49, 7.72, 35.35], [-4.24, 4.84, 34.55], [-3.02, 6.45, 34.5], [-6.49, 6.72, 33.56], [-4.98, 5.5, 32.68], [-3.82, 7.14, 32.6], [-3.65, 4.34, 31.56], [-2.38, 5.87, 31.85], [1.27, 8.08, 47.22], [-1.19, 2.23, 46.39], [2.53, 7.0, 46.47], [0.27, 0.99, 45.68], [4.0, 5.75, 45.5], [-2.01, 2.94, 44.61], [-0.58, 1.71, 43.72], [3.17, 6.45, 43.65], [1.15, 8.2, 42.8], [-2.82, 3.64, 42.77], [2.53, 6.99, 41.86], [0.15, 1.08, 40.93], [3.92, 5.82, 40.87], [1.9, 7.5, 40.06], [-2.13, 3.03, 39.93], [-0.67, 1.78, 39.08], [1.07, 8.26, 38.22], [-2.67, 11.51, 38.1], [2.5, 7.01, 37.29], [-1.48, 2.48, 37.24], [3.87, 5.83, 36.31], [1.75, 7.65, 35.4], [-2.2, 3.07, 35.35], [3.23, 6.39, 34.51], [-0.73, 1.82, 34.47], [1.02, 8.32, 33.53], [2.46, 7.03, 32.59], [-1.57, 2.52, 32.65], [3.83, 5.92, 31.23], [-0.14, 1.28, 31.9], [-3.62, 9.63, 47.22], [-0.91, 9.96, 46.39], [-2.35, 8.54, 46.47], [0.55, 8.72, 45.68], [-0.89, 7.3, 45.5], [-1.72, 10.67, 44.61], [-0.3, 9.44, 43.72], [-1.71, 8.0, 43.65], [-3.74, 9.74, 42.8], [-2.54, 11.37, 42.77], [-2.35, 8.54, 41.86], [0.43, 8.81, 40.93], [-0.97, 7.37, 40.87], [-2.99, 9.05, 40.06], [-1.85, 10.76, 39.93], [-0.39, 9.51, 39.08], [-3.81, 9.8, 38.22], [-0.37, 6.87, 38.1], [-2.38, 8.55, 37.29], [-1.2, 10.21, 37.24], [-0.99, 7.37, 36.31], [-3.13, 9.2, 35.4], [-1.93, 10.82, 35.33], [-1.65, 7.93, 34.52], [-0.45, 9.56, 34.44], [-3.88, 9.9, 33.52], [-2.48, 8.66, 32.63], [-1.25, 10.27, 32.61], [-1.03, 7.41, 31.79], [0.19, 9.01, 31.8], [-1.32, 4.99, 47.22], [1.4, 5.33, 46.39], [-0.05, 3.9, 46.47], [2.85, 4.08, 45.68], [1.41, 2.66, 45.5], [0.58, 6.03, 44.61], [2.0, 4.8, 43.72], [0.59, 3.36, 43.65], [-1.44, 5.11, 42.8], [-0.23, 6.73, 42.77], [-0.05, 3.9, 41.86], [2.73, 4.17, 40.93], [1.34, 2.73, 40.87], [-0.68, 4.41, 40.06], [0.46, 6.12, 39.93], [1.92, 4.87, 39.08], [-1.51, 5.16, 38.22], [-5.26, 8.42, 38.1], [-0.08, 3.92, 37.29], [1.1, 5.57, 37.24], [1.31, 2.74, 36.31], [-0.81, 4.56, 35.41], [0.4, 6.17, 35.35], [0.66, 3.28, 34.51], [1.86, 4.91, 34.43], [-1.61, 5.19, 33.58], [-0.15, 3.97, 32.65], [1.02, 5.62, 32.5], [1.33, 2.68, 31.65], [2.47, 4.39, 31.77]], "relaxed_positions_A": [[-4.3, 7.82, 6.67], [-6.97, 6.44, 6.54], [-2.45, 7.24, 7.07], [-2.19, 9.36, 7.27], [2.94, 3.55, 7.58], [2.59, 5.56, 7.88], [-5.6, 6.72, 8.11], [1.41, 2.68, 8.67], [-1.89, 7.4, 9.04], [-0.46, 3.22, 9.2], [-0.2, 5.2, 9.44], [-3.47, 9.8, 9.76], [3.41, 5.78, 10.02], [-4.55, 7.0, 10.21], [0.32, 3.02, 11.09], [-4.8, 8.83, 11.08], [0.4, 5.58, 11.52], [2.31, 4.69, 11.73], [-1.66, 6.21, 11.74], [-5.54, 7.51, 12.63], [-3.33, 9.03, 12.63], [-1.44, 8.13, 12.81], [3.76, 4.86, 13.29], [-0.33, 4.61, 13.35], [-2.72, 6.71, 14.1], [-4.57, 7.95, 14.42], [2.43, 3.97, 14.61], [0.27, 2.34, 14.85], [0.49, 4.35, 15.23], [-5.32, 6.32, 15.67], [-2.43, 11.01, 15.74], [-1.69, 6.97, 16.01], [-3.55, 8.16, 16.32], [-3.77, 10.1, 17.09], [1.24, 4.09, 17.15], [-4.7, 6.85, 17.6], [0.48, 1.33, 17.7], [3.3, 6.0, 17.75], [-2.24, 10.14, 18.7], [-4.58, 8.62, 18.74], [0.6, 3.1, 18.85], [0.83, 5.86, 19.29], [4.83, 6.03, 19.35], [-1.57, 7.97, 20.13], [-3.43, 9.17, 20.44], [3.49, 5.13, 20.7], [1.21, 3.63, 20.77], [1.58, 5.61, 21.21], [-4.37, 7.62, 21.59], [-0.35, 5.98, 21.84], [0.46, 2.0, 22.03], [-2.39, 9.42, 22.34], [2.4, 5.34, 23.1], [-2.7, 11.27, 23.15], [-3.68, 8.0, 23.63], [-1.79, 7.1, 23.81], [1.43, 2.44, 23.81], [-3.45, 9.95, 24.78], [-0.24, 5.26, 24.77], [1.69, 4.39, 24.94], [0.63, 1.09, 25.31], [-4.47, 7.07, 25.47], [0.43, 2.9, 26.26], [-2.28, 10.38, 26.48], [-1.52, 6.57, 26.85], [2.12, 4.85, 27.11], [-3.57, 6.83, 27.24], [-3.41, 8.89, 27.71], [-5.34, 7.09, 28.22], [1.53, 3.08, 28.07], [-0.72, 4.5, 28.49], [-6.0, 5.95, 29.84], [-1.75, 7.82, 29.99], [-2.75, 9.54, 29.64], [-4.64, 7.77, 31.11], [0.59, 2.89, 29.91], [1.88, 7.82, 6.67], [-0.79, 6.44, 6.54], [3.73, 7.24, 7.07], [-1.18, 3.17, 7.27], [-3.24, 3.55, 7.58], [-3.58, 5.56, 7.88], [0.57, 6.72, 8.11], [0.4, 8.86, 8.67], [-0.88, 1.22, 9.04], [-1.47, 9.4, 9.2], [-1.21, 11.39, 9.44], [-2.46, 3.62, 9.76], [-2.76, 5.78, 10.02], [1.63, 7.0, 10.21], [-0.69, 9.2, 11.09], [1.38, 8.83, 11.08], [-5.78, 5.58, 11.52], [-3.87, 4.69, 11.73], [4.52, 6.21, 11.74], [0.64, 7.51, 12.63], [-2.32, 2.85, 12.63], [-0.43, 1.95, 12.81], [-2.41, 4.86, 13.29], [-1.34, 10.79, 13.35], [3.46, 6.71, 14.1], [1.61, 7.95, 14.42], [-3.75, 3.97, 14.61], [-0.74, 8.52, 14.85], [-0.52, 10.53, 15.23], [0.86, 6.32, 15.67], [-1.42, 4.83, 15.74], [-0.68, 0.78, 16.01], [2.63, 8.16, 16.32], [-2.76, 3.92, 17.09], [0.23, 10.27, 17.15], [1.47, 6.85, 17.6], [-0.53, 7.51, 17.7], [-2.87, 6.0, 17.75], [-1.23, 3.95, 18.7], [1.6, 8.62, 18.74], [-0.41, 9.29, 18.85], [-5.35, 5.86, 19.29], [-1.34, 6.03, 19.35], [-0.55, 1.79, 20.13], [-2.42, 2.99, 20.44], [-2.69, 5.13, 20.7], [0.2, 9.81, 20.77], [-4.6, 5.61, 21.21], [1.81, 7.62, 21.59], [-6.53, 5.98, 21.84], [-0.55, 8.18, 22.03], [-1.38, 3.24, 22.34], [-3.78, 5.34, 23.1], [-1.69, 5.09, 23.15], [2.5, 8.0, 23.63], [-0.78, 0.92, 23.81], [0.42, 8.62, 23.81], [-2.4, 3.72, 24.7], [-1.21, 11.43, 24.69], [-4.48, 4.36, 24.85], [-0.28, 7.31, 25.31], [1.78, 7.09, 25.58], [-0.48, 9.15, 26.21], [-1.41, 4.18, 26.49], [4.54, 6.32, 26.66], [-3.62, 4.81, 26.84], [2.71, 6.74, 27.48], [-2.05, 2.52, 27.8], [0.98, 7.47, 28.35], [0.66, 9.51, 28.05], [-1.24, 10.41, 28.45], [-0.63, 6.44, 28.95], [3.53, 6.36, 29.53], [-1.55, 3.08, 29.73], [-3.6, 4.36, 29.68], [0.17, 6.22, 31.0], [-6.19, 6.54, 47.28], [-3.48, 6.87, 46.44], [-4.93, 5.45, 46.52], [-2.02, 5.62, 45.74], [-3.46, 4.2, 45.55], [-4.3, 7.58, 44.66], [-2.87, 6.34, 43.78], [-4.29, 4.9, 43.71], [-6.31, 6.65, 42.86], [-5.11, 8.28, 42.83], [-4.92, 5.45, 41.92], [-2.14, 5.72, 40.98], [-3.54, 4.27, 40.92], [-5.56, 5.96, 40.11], [-4.42, 7.66, 39.99], [-2.96, 6.41, 39.14], [-6.38, 6.71, 38.28], [-2.94, 3.78, 38.16], [-4.95, 5.46, 37.35], [-3.77, 7.11, 37.29], [-3.58, 4.28, 36.38], [-5.69, 6.1, 35.45], [-4.51, 7.76, 35.38], [-4.21, 4.82, 34.62], [-3.07, 6.51, 34.49], [-6.56, 6.77, 33.61], [-5.04, 5.54, 32.82], [-3.86, 7.18, 32.63], [-3.79, 4.43, 31.5], [-2.46, 5.9, 31.89], [1.28, 8.08, 47.28], [-1.18, 2.23, 46.44], [2.54, 6.99, 46.52], [0.28, 0.99, 45.74], [4.01, 5.75, 45.55], [-1.99, 2.94, 44.66], [-0.57, 1.71, 43.78], [3.18, 6.45, 43.71], [1.16, 8.2, 42.86], [-2.81, 3.64, 42.83], [2.55, 6.99, 41.92], [0.16, 1.08, 40.98], [3.93, 5.82, 40.92], [1.91, 7.5, 40.11], [-2.12, 3.03, 39.99], [-0.65, 1.78, 39.14], [1.08, 8.26, 38.28], [-2.66, 11.51, 38.16], [2.52, 7.01, 37.35], [-1.47, 2.48, 37.29], [3.88, 5.83, 36.37], [1.78, 7.64, 35.42], [-2.21, 3.09, 35.35], [3.25, 6.37, 34.59], [-0.79, 1.86, 34.45], [1.0, 8.39, 33.56], [2.43, 7.08, 32.67], [-1.63, 2.56, 32.6], [3.69, 5.99, 31.31], [-0.18, 1.27, 31.91], [-3.61, 9.63, 47.28], [-0.9, 9.96, 46.44], [-2.34, 8.54, 46.52], [0.56, 8.72, 45.74], [-0.88, 7.3, 45.55], [-1.71, 10.67, 44.66], [-0.29, 9.44, 43.78], [-1.7, 8.0, 43.71], [-3.73, 9.74, 42.86], [-2.53, 11.37, 42.83], [-2.34, 8.54, 41.92], [0.44, 8.81, 40.98], [-0.95, 7.37, 40.92], [-2.97, 9.05, 40.11], [-1.84, 10.76, 39.99], [-0.37, 9.51, 39.14], [-3.8, 9.8, 38.28], [-0.36, 6.87, 38.16], [-2.37, 8.55, 37.35], [-1.19, 10.21, 37.29], [-0.98, 7.39, 36.36], [-3.09, 9.19, 35.44], [-1.93, 10.84, 35.34], [-1.6, 7.92, 34.56], [-0.49, 9.62, 34.41], [-3.88, 9.94, 33.59], [-2.47, 8.7, 32.73], [-1.31, 10.37, 32.44], [-1.1, 7.44, 31.84], [0.16, 9.06, 31.84], [-1.3, 4.99, 47.28], [1.41, 5.33, 46.44], [-0.04, 3.9, 46.52], [2.86, 4.08, 45.74], [1.42, 2.66, 45.55], [0.59, 6.03, 44.66], [2.01, 4.8, 43.78], [0.6, 3.36, 43.71], [-1.42, 5.11, 42.86], [-0.22, 6.73, 42.83], [-0.04, 3.9, 41.92], [2.75, 4.17, 40.98], [1.35, 2.73, 40.92], [-0.67, 4.41, 40.11], [0.47, 6.12, 39.99], [1.93, 4.87, 39.14], [-1.5, 5.16, 38.28], [-5.24, 8.42, 38.16], [-0.07, 3.92, 37.35], [1.12, 5.57, 37.29], [1.31, 2.75, 36.36], [-0.79, 4.54, 35.45], [0.37, 6.19, 35.34], [0.69, 3.27, 34.55], [1.81, 4.97, 34.41], [-1.64, 5.21, 33.63], [-0.19, 3.97, 32.72], [0.99, 5.64, 32.53], [1.22, 2.79, 31.67], [2.43, 4.44, 31.8]], "largest_force_eV_per_A": 0.041}, "notes_on_the_results": {"warnings": ["The Fermi level has reached r²SCAN's own conduction band, whose carriers hold it back, so the barriers are less sure. The edges are read just behind the relaxed atoms.", "A negative barrier's size isn't reliable, since the edges were corrected after the charge had settled, and the k-mesh misses the band's extremum. It means that there is little or no barrier, and that the other is about the gap.", "The joined cell has rearranged, moving an atom of O in In₄Sn₃O₁₂ by 2.7 Å, and another search could end elsewhere.", "The crystals have begun to react or mix, and the values include that. These atoms have lost at least half of their shortest bonds to their own crystal, and are bonded to the other: 1 O of In₄Sn₃O₁₂ (from Sn to Ti) and 2 O of In₄Sn₃O₁₂ (from In to Ti)."]}, "run_times": ["structure search with the learned potential PET-MAD and D3 (272 atoms): 1,860 s on 16 vCPUs (AMD EPYC).", "r²SCAN+rVV10 potentials and edges of a bulk crystal in our DFT code (38 atoms): 14 s on 16 vCPUs (AMD EPYC).", "HSE06 band edges of a bulk crystal in our DFT code (38 atoms): 17 s on 60 vCPUs (AMD EPYC).", "r²SCAN+rVV10 relaxation of a slab in our DFT code, 7 runs (120 to 272 atoms): 120 to 1,435 s each on 16 vCPUs (AMD EPYC, Intel Xeon).", "r²SCAN+rVV10 single point of a slab in our DFT code, 3 runs (272 atoms): 376 to 580 s each on 60 vCPUs (AMD EPYC).", "r²SCAN+rVV10 single point of a slab in our DFT code, 4 runs (120 to 152 atoms): 226 to 317 s each on 16 vCPUs (AMD EPYC, Intel Xeon)."]}